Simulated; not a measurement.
{"material": "I4/mmm SrO₂(001) on Immm LiC(011)", "family": "junctions of semiconductors and insulators", "design": {"substrate": "LiC", "film": "SrO2", "fit": 1}, "method": "One abrupt interface between two stoichiometric slabs in vacuum, at 0 K, with the film strained to the substrate. Indices are on the axes of each space group's standard setting. Each crystal was relaxed beforehand in r²SCAN+rVV10 in VASP. The learned potential PET-MAD ranked its faces and endings, and with D3 chose the arrangement, and but for magnetic metals and some other magnets set the film's thinning and inner displacements and each slab's far face, which DFT holds as they are. r²SCAN+rVV10 in our DFT code (PAW, 480 eV, dipole correction) relaxed up to 6 Å on each side of the interface, and the same atoms of each slab alone, for up to three pairs of endings. The values are those of the pair with the highest work of separation less the cost of its two cuts, which is the potential's less what the bare slabs gain in DFT. Band edges are those of the unstrained bulk crystals in HSE06, plus any spin–orbit shift from r²SCAN in VASP, lined up by the atoms' potentials in each slab's middle, and followed to the interface along any field there.", "check_against_measurements": {"summary": "The valence offsets were compared with published measurements on 103 pairs, whatever face was measured, and the conduction offsets on 40, many of them derived from measured gaps. They were 0.91 and 0.93 eV off (root mean square). Half of the valence offsets were within 0.38 eV, but 19 missed by over 1 eV, and the worst by 3.9 eV. Sorted afterwards, those with a face that is said to be made neutral by a partly filled plane, or with a warning of a field, did no better than predicting no change, and those with a gap of over 6 eV were about 1.2 eV off. The work and the dipole are unchecked. About a fifth of the library was added after this comparison: most of its magnets, ordered alloys and semimetals, every crystal of over 24 atoms, and those with Pr, Nd or a noble gas.", "properties": {"valence offset": {"bar": "missed, with a mean error in a change of 0.92 eV, against a bar of 0.35 and 1.76 for predicting no change", "least_change_taken_as_resolved": "0.95 eV"}, "conduction offset": {"bar": "missed, with a mean error in a change of 0.70 eV, against a bar of 0.35 and 1.42 for predicting no change", "least_change_taken_as_resolved": "0.95 eV"}}}, "known_limit": "Our DFT code often warns that a k-mesh, which is shifted off Γ, lacks the crystal's symmetry. For 107 bulk crystals with that warning, the HSE06 gaps were within 0.1 eV of VASP's. Its effect on the slabs is untested.", "warnings": ["Nothing tests how far the two crystals would react in time, or whether this interface could be grown. Other faces, endings or oxygen contents can give very different values."], "substrate": {"formula": "LiC", "space_group": "Immm", "lattice_lengths_A": [3.582, 4.812, 5.329], "face": "(011)", "cells_in_the_ending": 1, "outer_planes_before_relaxing": "Li, C at 0.5 Å, C at 1.4 Å, Li at 1.9 Å", "on_the_relaxed_bare_face": "each element's outermost atom lies at a depth of 0.0 Å for Li and 0.4 Å for C", "hse06_gap_eV": 4.64, "r2scan_rvv10_gap_without_spin_orbit_coupling_eV": 3.68, "spin_orbit_coupling_included": false, "bare_ionisation_energy_eV": 6.17, "bare_electron_affinity_eV": 1.52}, "film": {"formula": "SrO2", "space_group": "I4/mmm", "lattice_lengths_A": [3.532, 3.532, 6.64], "face": "(001)", "cells_in_the_ending": 1, "outer_planes_before_relaxing": "O, Sr at 0.7 Å, O at 1.5 Å", "on_the_relaxed_bare_face": "each element's outermost atom lies at a depth of 0.0 Å for O and 0.8 Å for Sr", "note": "The lattice lengths are the unstrained crystal's, and the bare levels the strained film's.", "hse06_gap_eV": 4.7, "r2scan_rvv10_gap_without_spin_orbit_coupling_eV": 3.46, "spin_orbit_coupling_included": true, "bare_ionisation_energy_eV": 6.02, "bare_electron_affinity_eV": 1.32}, "fit": "2 cells of SrO₂(001) on 2 of LiC(011), with [100] along [100], in 25.7 Å² and 84 atoms; the film is strained by +1.7% and +1.4% in the plane and −0.5% along its normal", "values": {"valence_offset_eV": 0.27, "conduction_offset_eV": 0.33, "work_of_separation_J_per_m2": 0.8, "shortest_distance_across_A": 1.99, "interface_dipole_eV": 0.13, "alignment": "staggered (type II), with the lower conduction edge in LiC and the higher valence edge in SrO₂"}, "standard_errors": {}, "definitions": {"valence_offset_eV": "The film's valence edge less the substrate's.", "conduction_offset_eV": "The film's conduction edge less the substrate's.", "work_of_separation_J_per_m2": "The energy to part the interface into two relaxed slabs, with the film still strained.", "shortest_distance_across_A": "The shortest distance between an atom of the substrate and one of the film.", "interface_dipole_eV": "How far joining raises the film's levels against the substrate's, from where a common vacuum level puts them."}, "search": ["the learned potential PET-MAD, with D3's dispersion, relaxed 32 placings, and has a work of separation of 0.83 J/m² for this one", "LiC ends, before relaxing and in one cell of its face, in Li, C at 0.5 Å, C at 1.4 Å, Li at 1.9 Å", "SrO₂ ends, before relaxing and in one cell of its face, in O, Sr at 0.7 Å, O at 1.5 Å"], "other_endings": [], "bonding": "shortest distance across 1.99 Å (O–Li, the film's atom first); contacts within 1.17 times their covalent radii and 0.7 Å of both atoms' shortest: O–Li 7.8 per nm² at 1.99 Å, Sr–C 7.8 per nm² at 3.04 Å", "structure": {"cell_A": [[3.582, 0.0, 0.0], [0.0, 7.18, 0.0], [0.0, 0.0, 53.76]], "symbols": "Li C C Li Li C C Li Li C C Li Li C C Li Li C C Li Li C C Li Li C C Li Li C C Li Li C C Li Li C C Li Li C C Li Li C C Li O Sr O O Sr O O Sr O O Sr O O Sr O O Sr O O Sr O O Sr O O Sr O O Sr O O Sr O O Sr O", "substrate_atoms": 48, "positions_from_the_learned_potential_A": [[3.58, 1.25, 7.22], [3.58, 3.34, 7.6], [1.79, 0.63, 8.48], [1.79, 2.77, 8.96], [1.79, 0.87, 10.67], [1.79, 3.02, 11.15], [0.0, 0.27, 12.07], [0.0, 2.41, 12.54], [3.58, 0.51, 14.25], [3.58, 2.65, 14.71], [3.58, 3.49, 15.64], [1.79, 2.04, 16.11], [1.79, 0.15, 17.82], [1.79, 2.29, 18.29], [1.79, 3.13, 19.22], [3.58, 1.68, 19.68], [1.79, 3.37, 21.39], [0.0, 1.92, 21.86], [0.02, 2.77, 22.78], [1.81, 1.32, 23.26], [0.08, 3.0, 24.96], [1.85, 1.57, 25.43], [2.03, 2.4, 26.35], [0.19, 0.88, 26.78], [1.79, 4.84, 7.22], [1.79, 6.93, 7.6], [0.0, 4.22, 8.48], [0.0, 6.36, 8.96], [3.58, 4.46, 10.67], [3.58, 6.61, 11.15], [1.79, 3.86, 12.07], [1.79, 6.0, 12.54], [1.79, 4.1, 14.25], [1.79, 6.24, 14.71], [1.79, 7.08, 15.64], [3.58, 5.63, 16.11], [3.58, 3.74, 17.82], [0.0, 5.88, 18.29], [0.0, 6.72, 19.22], [1.79, 5.27, 19.68], [0.0, 6.96, 21.39], [1.79, 5.51, 21.86], [1.77, 6.36, 22.78], [3.57, 4.91, 23.27], [1.71, 6.59, 24.96], [3.52, 5.17, 25.44], [3.34, 5.99, 26.36], [1.61, 4.47, 26.78], [2.69, 6.23, 46.54], [0.9, 0.85, 45.75], [2.69, 6.24, 45.04], [0.89, 0.86, 43.22], [2.69, 2.65, 42.47], [0.91, 0.86, 41.73], [2.7, 2.65, 39.93], [0.91, 0.86, 39.18], [2.7, 2.65, 38.43], [0.91, 0.86, 36.63], [2.7, 2.65, 35.88], [0.91, 0.86, 35.13], [2.7, 2.65, 33.32], [0.9, 0.86, 32.6], [2.66, 2.66, 31.83], [0.72, 0.75, 30.01], [2.77, 2.66, 29.31], [1.03, 0.99, 28.57], [2.69, 2.64, 46.54], [0.9, 4.44, 45.75], [2.69, 2.65, 45.04], [0.89, 4.45, 43.22], [2.69, 6.24, 42.47], [0.91, 4.45, 41.73], [2.7, 6.24, 39.93], [0.91, 4.45, 39.18], [2.7, 6.24, 38.43], [0.91, 4.45, 36.63], [2.7, 6.24, 35.88], [0.91, 4.45, 35.13], [2.7, 6.24, 33.32], [0.89, 4.45, 32.6], [2.7, 6.25, 31.83], [1.08, 4.34, 30.01], [2.6, 6.26, 29.31], [0.76, 4.57, 28.57]], "relaxed_positions_A": [[3.58, 1.25, 7.22], [3.58, 3.34, 7.6], [1.79, 0.63, 8.48], [1.79, 2.77, 8.96], [1.79, 0.87, 10.67], [1.79, 3.02, 11.15], [0.0, 0.27, 12.07], [0.0, 2.41, 12.54], [3.58, 0.51, 14.25], [3.58, 2.65, 14.71], [3.58, 3.49, 15.64], [1.79, 2.04, 16.11], [1.79, 0.15, 17.82], [1.79, 2.29, 18.29], [1.79, 3.13, 19.22], [3.58, 1.68, 19.68], [1.79, 3.37, 21.39], [0.0, 1.92, 21.86], [0.02, 2.76, 22.79], [1.81, 1.31, 23.27], [0.07, 3.0, 24.96], [1.86, 1.55, 25.45], [2.01, 2.39, 26.37], [0.19, 0.86, 26.79], [1.79, 4.84, 7.22], [1.79, 6.93, 7.6], [0.0, 4.22, 8.48], [0.0, 6.36, 8.96], [3.58, 4.46, 10.67], [3.58, 6.61, 11.15], [1.79, 3.86, 12.07], [1.79, 6.0, 12.54], [1.79, 4.1, 14.25], [1.79, 6.24, 14.71], [1.79, 7.08, 15.64], [3.58, 5.63, 16.11], [3.58, 3.74, 17.82], [0.0, 5.88, 18.29], [0.0, 6.72, 19.22], [1.79, 5.27, 19.68], [0.0, 6.96, 21.39], [1.79, 5.51, 21.86], [1.77, 6.35, 22.79], [3.56, 4.9, 23.27], [1.72, 6.59, 24.96], [3.51, 5.14, 25.45], [3.36, 5.98, 26.37], [1.6, 4.45, 26.79], [2.68, 6.24, 46.52], [0.89, 0.85, 45.73], [2.69, 6.24, 45.02], [0.88, 0.86, 43.2], [2.68, 2.65, 42.45], [0.9, 0.86, 41.71], [2.69, 2.66, 39.91], [0.9, 0.86, 39.16], [2.69, 2.66, 38.41], [0.9, 0.86, 36.61], [2.69, 2.66, 35.86], [0.9, 0.86, 35.11], [2.69, 2.66, 33.3], [0.9, 0.87, 32.56], [2.66, 2.66, 31.82], [0.7, 0.73, 30.01], [2.79, 2.67, 29.29], [1.05, 1.0, 28.58], [2.68, 2.65, 46.52], [0.89, 4.44, 45.73], [2.69, 2.65, 45.02], [0.88, 4.45, 43.2], [2.68, 6.24, 42.45], [0.9, 4.45, 41.71], [2.69, 6.25, 39.91], [0.9, 4.45, 39.16], [2.69, 6.25, 38.41], [0.9, 4.45, 36.61], [2.69, 6.25, 35.86], [0.9, 4.45, 35.11], [2.69, 6.25, 33.3], [0.89, 4.46, 32.56], [2.71, 6.25, 31.82], [1.09, 4.32, 30.01], [2.59, 6.26, 29.29], [0.75, 4.59, 28.58]], "largest_force_eV_per_A": 0.037}, "run_times": ["structure search with the learned potential PET-MAD and D3 (84 atoms): 106 s on 16 vCPUs (AMD EPYC).", "r²SCAN+rVV10 potentials and edges of a bulk crystal in our DFT code, 2 runs (3 to 4 atoms): 5 to 7 s each on 16 vCPUs (AMD EPYC, Intel Xeon).", "HSE06 band edges of a bulk crystal in our DFT code, 2 runs (3 to 4 atoms): 4 to 8 s each on 16 vCPUs (AMD EPYC, Intel Xeon).", "r²SCAN+rVV10 relaxation of a slab in our DFT code, 3 runs (36 to 84 atoms): 45 to 199 s each on 16 vCPUs (Intel Xeon).", "r²SCAN+rVV10 single point of a slab in our DFT code, 3 runs (36 to 84 atoms): 10 to 75 s each on 16 vCPUs (AMD EPYC, Intel Xeon)."]}